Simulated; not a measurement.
{"property": "structure and energy of a dislocation's core", "host": "InN", "host_structure": "wurtzite", "dislocation": "threading edge (a-type) dislocation", "burgers_vector": "1/3⟨11-20⟩, 3.55 Å long", "line": "[0001]", "glide_plane": "{1-100}", "form": "a bonding that the learned potential proposed", "series": "The threading edge (a-type) dislocation by host and by form, and the dislocations of InN.", "cell": "A periodic cell of 340 atoms, 5.7 Å long along the line, has two straight dislocations of opposite sign. Each lies 19 Å from the nearest other, and the cell was strained to cancel its mean stress, except along the line.", "method": "Plane-wave PAW DFT, at 0 K, with no vibrations or spin–orbit coupling. Every run has a cutoff of 330 eV (the middle of its fade, and below the program's default for many elements) and Gaussian smearing of 0.01 eV. r²SCAN relaxed the structures, at its own lattice. The values in HSE06 and LAK are single points on those, scaled for LAK to its own volume. Each supercell's energy follows the DFT code's search for lower electronic states, magnetic ones included. Forces are under 0.005 eV/Å on a 1×1×2 k-mesh that is shifted by a quarter step. The final energies and bands are on Γ-centred meshes, of 1×1×8 in r²SCAN and LAK, and 1×1×4 in HSE06.", "search": "Classical potentials, fitted to other crystals of this sort or to this one, relaxed 2296 starts from elasticity, some after heating. DFT relaxed 4 of their low or well-known forms. The learned potential PET-MAD then relaxed 480 random leaps from the lowest, and DFT relaxed 3 of its other forms. Only neutral, stoichiometric cells of this period were tried.", "definition": "Energies are for each Å of one dislocation, as the mean of the two. The excess is over the same atoms in the perfect crystal, and depends on this cell. The core's energy is that less the array's anisotropic elastic energy, such that a lone dipole of width d along x has 2 E_core + 2 K ln(d/b). So it depends on the choice of b as the core's radius. The excess volume is the cell's over the crystal's for the same atoms, at the crystal's length along the line. Forms are compared by the core's energy, with r²SCAN's elastic energies in every method.", "known_errors": "This kind of calculation missed its check against measurements. Only 4 of 11 HSE06 level depths were within a factor of 1.5 (median error 61%), and those of partials in CdTe, ZnSe and GaN, which charge each other in these cells, were 680–850% too deep. r²SCAN matched 9 of 11 imaged forms, no better than guessing, missing AlN's edge and GaN's mixed core. Two spacings in CdTe were 1% and 11% too wide. Energies and bond lengths are unchecked. For the lowest forms of 12 partials and Lomer dislocations, a cell with 1.8 times the atoms changed the core's energy by 0.005 eV/Å (2%) on average, and the array's HSE06 gap by 0.05 eV (5%). Split and metallic cores can change several times as much. In 19 random cases, twice as many leaps from another seed found a lower form twice, by up to 0.015 eV/Å (4%), and once missed the first search's, by 0.07 eV/Å (12%). In 58 tests of r²SCAN, PBEsol and RPBE on small cells, these settings gave forces within 0.5% of those at 600 eV with the default cores.", "doubts": ["Some of these results are doubtful; see the notes after them."], "excess_energy_eV_per_ang": {"r²SCAN": 1.602, "HSE06": 1.66, "LAK": 1.674}, "agreement": "They span 0.072 eV/Å, or 4% of their mean size.", "in_r²SCAN": {"core_energy_eV_per_ang": 0.704, "elastic_energy_eV_per_ang": 0.898, "prefactor_K_eV_per_ang": 0.529, "excess_volume_ang3_per_ang": 0.7, "crystal": {"lattice_ang": {"a": 3.548, "c": 5.722}, "stiffness_GPa": {"C11": 223, "C12": 110, "C13": 91, "C33": 228, "C44": 51}}}, "forms": {"energy_over_r²SCAN's_lowest_form_eV_per_ang": {"a bonding that the learned potential proposed": {"r²SCAN": 0.0, "HSE06": 0.0, "LAK": 0.0}, "4 ring (rings as seen along the line)": {"r²SCAN": 0.014, "HSE06": 0.066, "LAK": 0.025}, "5/7 ring (rings as seen along the line)": {"r²SCAN": 0.012, "HSE06": 0.004, "LAK": 0.014}, "another bonding, which relaxed from the start 'open 10 ring' (rings as seen along the line)": {"r²SCAN": 0.094, "HSE06": 0.12, "LAK": 0.055}}, "agreement": "No method puts another form more than 0.005 eV/Å below r²SCAN's lowest.", "starts_that_gave_no_form_of_their_own": {"8 ring": "It became like the form: 4 ring (rings as seen along the line)."}}, "Kohn_Sham_levels": {"about": "In eV above the perfect crystal's valence edge, as the potential at the atoms farthest from the cores places it, and at the mesh's k-points. They include the shifts from the array's strain. Where has_gap is false, bands overlap or are partly filled. bands has up to four filled and four empty ones that reach into the gap (in a magnetic cell each is one spin's), each as its lowest and highest level, its filling, and at its end nearest mid-gap its shares within 2.3 bonds of each core (where an even spread gives 0.09).", "r²SCAN": {"crystal's_gap": 0.08, "highest_filled_level": 0.62, "lowest_empty_level": 0.75, "has_gap": true}, "HSE06": {"crystal's_gap": 0.68, "highest_filled_level": 0.83, "lowest_empty_level": 1.06, "has_gap": true, "bands": [[0.2, 0.26, 1.0, 0.44, 0.39], [0.21, 0.28, 1.0, 0.27, 0.37], [0.45, 0.76, 1.0, 0.5, 0.42], [0.63, 0.83, 1.0, 0.41, 0.41]]}, "LAK": {"crystal's_gap": 0.23, "highest_filled_level": 0.68, "lowest_empty_level": 0.83, "has_gap": true}}, "structure_in_r²SCAN": {"about": "z is along the line, and y normal to {1-100}. The atoms nearest to a core are given as element, x, y and z in Å from its middle, and Löwdin charge in e (less the cell's mean). Atoms count as bonded within 1.2 times the crystal's bond, and like ones that share no unlike neighbour within 1.22 times their covalent radii's sum and 1.4 bonds (1.5 if both lack a neighbour).", "cell_ang": [[30.14, 0.0, 0.18], [1.68, 30.78, 0.01], [0.0, 0.0, 5.72]], "one of the two cores": {"period_ang": 5.72, "in_5.72_ang_of_line": {"rings_of_3_4_5_or_7_atoms": {"4": 2, "5": 2, "7": 4}, "atoms_without_their_four_usual_neighbours": {"In bonded to 1 In and 3 N": 2, "N bonded to 3 In and 1 N": 2}}, "shortest_and_longest_bonds_ang": {"In–N": [2.09, 2.35], "In–In": [2.58, 2.58], "N–N": [1.44, 1.44]}, "least_and_greatest_bond_angle_deg": [84, 143], "least_and_greatest_Voronoi_volume_percent_over_the_crystal's": [-15.4, 18.4], "atoms": ["N -0.18 0.08 5.72 -0.53", "In -0.83 0.14 2.26 0.55", "N 1.20 0.05 5.27 -0.53", "In 1.63 0.09 3.07 0.62", "In -1.17 -1.94 5.60 0.85", "N -1.25 -1.96 2.03 -0.91", "In -2.01 1.42 5.41 0.82", "N 2.01 -1.86 2.21 -0.90", "In 1.96 -1.94 0.08 0.89", "N -2.37 1.51 1.86 -0.88", "In 0.37 -3.09 2.82 0.91", "In 2.82 1.46 0.10 0.88", "N 0.44 -3.14 4.95 -0.91", "N 3.03 1.47 2.25 -0.89", "In -1.67 3.42 2.68 0.89", "N -1.62 3.48 4.88 -0.87", "N -3.93 0.45 4.84 -0.87"]}}, "notes_on_the_results": {"doubts": ["In r²SCAN, HSE06 and LAK a filled level lies above the crystal's conduction edge. Only the small cell keeps those electrons there, and a lone core would probably give them up."]}, "run_times": ["r²SCAN relaxations of a clean dipole's atoms and cell, in the DFT code, 4 runs (340 atoms): 988 to 6,422 s each on 16 vCPUs (AMD EPYC).", "r²SCAN single point of a clean dipole, with a search for lower electronic states, in the DFT code (340 atoms): 36 s on one H200.", "HSE06 single point of a clean dipole, with a search for lower electronic states, in the DFT code (340 atoms): 93 s on one H200.", "LAK single point of a clean dipole, with a search for lower electronic states, in the DFT code (340 atoms): 42 s on one H200.", "a search for other forms of the cores, with the learned potential PET-MAD, 3 runs (340 atoms): 370 to 1,010 s each on 16 vCPUs (AMD EPYC, Intel Xeon).", "r²SCAN single point of the perfect supercell, with a search for lower electronic states, in the DFT code (360 atoms): 34 s on one H200.", "HSE06 single point of the perfect supercell, with a search for lower electronic states, in the DFT code (360 atoms): 48 s on one H200.", "LAK single point of the perfect supercell, with a search for lower electronic states, in the DFT code (360 atoms): 38 s on one H200."]}